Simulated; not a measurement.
{"film": "amorphous In–Ga oxide (In:Ga = 1:1)", "defect": "one added O", "series": "Added O atoms in amorphous In–Ga oxide (In:Ga = 1:1), from site to site", "method": "Plane-wave PAW DFT in our DFT code, at the one k-point (¼, ¼, ¼) and at the film's own fixed lattice. r²SCAN found the structures, with the middle of a smooth cutoff at 330 eV in the searches and then at 540 eV. HSE06, DD-PBE0 and HISS are single points at those structures, at 510 eV. DD-PBE0 has 1/ε∞ = 0.275 of exact exchange, by the film's calculated ε∞, and HISS is a double range-separated hybrid. An even number of electrons was relaxed without spin, and then tested for a lower magnetic state in r²SCAN, but in the hybrids only at a peroxide's saddles with a narrow gap. \"HSE06, relaxed\" is no single point, but has each structure converged again in HSE06. At each charge DFT relaxed starting structures about the site. Where a first round of those gave a form of the wanted sort, with an even number of electrons, a learned potential proposed more. The lowest form of that sort was taken, which needn't be the lowest in the cell. Where hops were searched, it then settled, step by step, into any lower minimum that it reaches with its charge kept, either over less than 0.2 eV or, if that minimum is no hop away, by a way no higher than its lowest hop. The film wasn't annealed about it. At −2 the added O is an oxide ion like the rest, and is taken to be the one that is left over when all O are matched to the perfect film's sites by the least movement. At 0 two O are bonded, as a peroxide. The first starts lay within about 3.5 Å of the chosen O, and were followed wherever they relaxed to. The charge −1, which has one hole within 4.2 Å of the added O, was searched from their forms. A single hole counts as trapped if two atoms have at least 0.45 of its spin in r²SCAN, by Hirshfeld's moments. r²SCAN tends to spread a hole, and to distort the film too little about it. It may find none where a hybrid would, and the hybrids' single points may bind one too weakly. That, or a missed form, would make the correlation energy U too low. So a hole was also relaxed in HSE06 directly, with the metals pushed back from one O near the defect, and the spin set there. It began from r²SCAN's lowest minimum, or from the form with no hole, and r²SCAN's starts may include its result. In \"HSE06, relaxed\", levels and comparisons between sites take the lower of the two forms, unless that hole went over 4.2 Å away. Where it's over 0.1 eV the lower, those comparisons leave out the other methods' values that involve this charge, as a film's means always do. They leave out those values in every method where HSE06's hole didn't stay at the defect, and r²SCAN's lies over 0.2 eV above one that spread or went elsewhere. A hop moves the defect by over 1.5 Å, or changes which anions are bonded to each other. It keeps its charge all the way, and in r²SCAN has a barrier back of at least 0.15 eV. Ways on which the charge leaves for a band weren't aimed at, and don't count. An oxide ion often moves by pushing on the next, so any O within 3 Å of it may make that move. But where the spare's own place moves no more than 1.5 Å, it's called a rearrangement, and isn't ranked among the ion's hops. A peroxide's paths were searched without spin, so a lower one on which its two holes part would be missed. A hop's barrier is r²SCAN's highest saddle over the start, with no zero-point energy or correction for images. Where it has several, those within 0.1 eV of that one were tested too, and some lower ones, as where its prefactor is large. So was every saddle at which a peroxide's bond is over 1.6 Å long, or shared with a third O, as the hybrids raise those. Its rate adds the waiting time over any of them that lengthens the wait by a quarter or more in some method. An untested one may still be the slowest. A rate is along that one way, and counts no time in any minimum but the start. A hop's end may fall further. A single hop may be undone, so these aren't the activation energies of diffusion. Climbing-image nudged elastic bands (NEBs) ran towards the likeliest neighbouring minima. A saddle was sought at each hump, and any that converged was relaxed down both sides, until saddles, or NEBs with no hump, joined the two ends, or a few rounds had run. The lowest hops found are given, with each sort of end in turn. Rates are from harmonic transition-state theory with quantum modes and no thermal expansion, times Skodje and Truhlar's tunnelling factor for a parabolic barrier. A prefactor is one saddle's rate divided by exp(−barrier/kT), so it includes the zero-point energy, which the barrier leaves out. Every method's rate has r²SCAN's prefactor, in which any other mode within 15 cm⁻¹ of zero counts as 15. The modes are the whole cell's, at the lower cutoff. Structures and charges are r²SCAN's. A way that was still unjoined after a few rounds of NEBs was dropped, unless those put it under every joined hop, in which case more were run. In, Ga and Zn count as bonded to O, F or N within 2.65, 2.35 and 2.5 Å, and to Cl within 0.35 more. Two anions are bonded within 2.1 Å, or 2.3 with Cl. A metal's count of O leaves out an added O₂. Its bond to O is broken or made if it passes that length by 0.15 Å on both sides.", "film's_making": "The film is modelled by 8 cubic, periodic and stoichiometric cells of 180 atoms, with no surface and no hydrogen of their own. A learned potential cooled each from a melt, at 10 K/ps from 1,900 to 700 K, at no pressure. r²SCAN relaxed the cells to zero pressure, though a cube keeps a shear stress of about 1 GPa, and aged them: it put a vacancy (neutral, and +2) or a proton at each O, or a hydride beside each metal atom, relaxed, undid that and relaxed again, and kept any form that was over 0.04 eV lower with no O–O or metal–metal bond. A wider search can still find lower ones. A sputtered or ALD film isn't made so, and its structure may differ.", "known_errors": "At 14 sites of seven such defects in two compositions, r²SCAN's search was repeated with about twice the starts and paths. Two, of F and Cl in an O's place, found lower starts and hadn't ended. Of the others' 14 lowest barriers, eight stayed within 0.05 eV, and six fell, by 3 to 23%, so a lower hop is often missed. Converged again in cells four times as large, in r²SCAN at the lower cutoff, 13 barriers moved by 0.06 eV (root mean square; 4% of their mean), and one of them by about 20%. Another, which moves 26 atoms, didn't converge there. At the same structures, 94 r²SCAN barriers, none of them O₂'s, differed in VASP by 0.05 eV (root mean square; 4% of their mean), and the oxide ion's by 9%. Against the RPA at the same structures, 131 barriers of F, Cl, N₂ and the oxide ion differed by 8% in r²SCAN, 4% in HSE06, 5% in DD-PBE0 and 14% in HISS (root mean squares, over their mean of 1.3 eV). But 31 of a peroxide were on average 5% under the RPA's in r²SCAN, and 28% over it in HSE06, 33% in DD-PBE0 and 55% in HISS. These defects' prefactors weren't tested, and nor was the harmonic approximation.", "lab_check": "We know of no measured barrier or rate that is surely this defect's, so these values are unchecked.", "cell": {"atoms": "In36 Ga36 O108", "side_Å": 13.21, "film's_density_g/cm³": 6.02}, "site": "cell 5, site 122, an O that was chosen at random, apart from its cell's others", "charges": [{"charge": "−2", "start": {"it_is": "an oxide ion", "its_anions": [{"atom": "O", "its_metals_(and_how_many_O_each_has)": "Ga at 1.93 Å (5 O), Ga at 2.05 Å (6 O), In at 2.23 Å (5 O), In at 2.23 Å (6 O)", "Bader_charge_e": -1.33}]}, "other_charges'_lowest_forms,_with_electrons_at_the_conduction_edge": {"0": {"away_Å": 6.7, "over_this_start,_with_that_move_but_no_barrier_eV": {"r²SCAN": 1.21, "HSE06": 1.41, "DD-PBE0": 2.2, "HISS": 2.14, "HSE06, relaxed": 1.46}}, "−1": {"away_Å": 6.9, "over_this_start,_with_that_move_but_no_barrier_eV": {"r²SCAN": 0.75, "HSE06": 1.1, "DD-PBE0": 1.52, "HISS": 1.67, "HSE06, relaxed": 1.12}}}, "search": "22 relaxations at neighbouring places, 45 NEBs and 50 saddles, some of which may be the same", "hops": [{"hop": "the spare oxide ion moves on", "the_spare's_place_moves,_whichever_O_takes_it,_by_Å": 3.94, "saddles_on_the_way": 2, "film's_change": {"furthest_move": "O by 1.63 Å", "move_over_0.5_Å": "4 O and 1 In", "bonds_broken": "3 In–O and 3 Ga–O", "bonds_made": "3 In–O and 4 Ga–O"}, "saddle": {"its_unstable_mode_moves_most": "O", "moving_O's_metals": "Ga at 1.81 Å (4 O), In at 2.13 Å (5 O), In at 2.21 Å (5 O)", "atoms_within_3.5_Å_of_the_moving_O_xyz": "O 0.00 0.00 0.00; Ga 0.64 0.60 -1.59; In -2.07 0.02 0.52; In 1.69 -0.93 1.07; O 1.67 -1.92 -0.75; O -1.15 -0.60 2.34; O 1.99 1.59 -0.82; Ga -0.01 -2.18 -1.62; O -1.42 -2.43 -0.34; O -1.95 2.09 0.44; O 1.77 0.83 2.19; Ga 1.52 2.36 0.92; O 0.26 -0.77 -2.84; O -0.36 1.94 -2.37; O -2.81 -0.63 -1.31; In -0.21 1.14 3.30", "imaginary_wavenumber_cm⁻¹": 52}, "end": {"it_is": "an oxide ion", "its_anions": [{"atom": "O", "its_metals_(and_how_many_O_each_has)": "Ga at 1.93 Å (5 O), Ga at 1.93 Å (5 O), In at 2.05 Å (5 O)", "Bader_charge_e": -1.3}]}, "end_over_the_start_eV": {"r²SCAN": 0.22, "HSE06": 0.13, "DD-PBE0": 0.13, "HISS": 0.07, "HSE06, relaxed": 0.11}, "barrier_eV": {"r²SCAN": 0.42, "HSE06": 0.4, "DD-PBE0": 0.39, "HSE06, relaxed": 0.41}, "barrier's_range_across_methods": {"eV": 0.09, "percent_of_their_mean": 22}, "zero-point_change_eV": 0.0, "other_saddles_that_slow_it": [{"over_r²SCAN's_highest_eV": {"r²SCAN": -0.13, "HSE06": -0.07, "DD-PBE0": -0.05, "HISS": 0.04}, "imaginary_wavenumber_cm⁻¹": 94, "zero-point_change_eV": -0.04, "prefactor_THz": {"100 °C": 19.0, "250 °C": 18.0, "400 °C": 17.0}}], "rates": {"100 °C": {"prefactor_THz": 4.1, "log10_of_the_rate_per_second": {"r²SCAN": 7.0, "HSE06": 7.2, "DD-PBE0": 7.3, "HISS": 7.9, "HSE06, relaxed": 7.1}, "range_in_decades": 0.9}, "250 °C": {"prefactor_THz": 4.5, "log10_of_the_rate_per_second": {"r²SCAN": 8.6, "HSE06": 8.8, "DD-PBE0": 8.9, "HISS": 9.3, "HSE06, relaxed": 8.7}, "range_in_decades": 0.6}, "400 °C": {"prefactor_THz": 4.7, "log10_of_the_rate_per_second": {"r²SCAN": 9.5, "HSE06": 9.7, "DD-PBE0": 9.7, "HISS": 10.0, "HSE06, relaxed": 9.6}, "range_in_decades": 0.5}}, "notes": ["Its rates count the other saddle given too, while the barrier and the prefactor beside them are those of r²SCAN's highest alone. A height over it is from single points at both saddles, as the search left them, with spin tested only at a narrow gap. Relaxed HSE06 takes HSE06's."]}, {"hop": "the spare oxide ion moves on", "the_spare's_place_moves,_whichever_O_takes_it,_by_Å": 3.72, "saddles_on_the_way": 2, "film's_change": {"furthest_move": "O by 2.40 Å", "move_over_0.5_Å": "12 O and 1 In", "bonds_broken": "4 In–O and 4 Ga–O", "bonds_made": "4 In–O and 4 Ga–O"}, "saddle": {"its_unstable_mode_moves_most": "O", "moving_O's_metals": "Ga at 1.77 Å (4 O), Ga at 1.78 Å (4 O)", "atoms_within_3.5_Å_of_the_moving_O_xyz": "O 0.00 0.00 0.00; Ga 0.38 -0.64 1.61; Ga -1.21 -0.09 -1.30; O -0.03 0.60 -2.57; O 2.59 0.92 -0.47; Ga 1.76 0.65 -2.10; O 1.86 0.33 2.12; O -0.74 0.16 2.85; O -0.24 -3.00 -0.30; Ga 2.02 1.98 1.17; O -2.51 -1.38 -1.21; O -2.44 1.30 -1.76; In 1.42 -2.61 -1.46; O 0.42 -2.29 2.36; In -1.76 1.85 2.18", "imaginary_wavenumber_cm⁻¹": 88}, "end": {"it_is": "an oxide ion", "its_anions": [{"atom": "O", "its_metals_(and_how_many_O_each_has)": "Ga at 1.81 Å (4 O), Ga at 1.95 Å (5 O), In at 2.09 Å (6 O)", "Bader_charge_e": -1.32}]}, "end_over_the_start_eV": {"r²SCAN": -0.56, "HSE06": -0.68, "DD-PBE0": -0.72, "HISS": -0.87, "HSE06, relaxed": -0.68}, "barrier_eV": {"r²SCAN": 0.6, "HSE06": 0.5, "DD-PBE0": 0.47, "HISS": 0.33, "HSE06, relaxed": 0.48}, "barrier's_range_across_methods": {"eV": 0.27, "percent_of_their_mean": 56}, "zero-point_change_eV": 0.05, "rates": {"100 °C": {"prefactor_THz": 1.3, "log10_of_the_rate_per_second": {"r²SCAN": 4.1, "HSE06": 5.4, "DD-PBE0": 5.8, "HISS": 7.6, "HSE06, relaxed": 5.7}, "range_in_decades": 3.6}, "250 °C": {"prefactor_THz": 1.9, "log10_of_the_rate_per_second": {"r²SCAN": 6.5, "HSE06": 7.5, "DD-PBE0": 7.8, "HISS": 9.1, "HSE06, relaxed": 7.7}, "range_in_decades": 2.6}, "400 °C": {"prefactor_THz": 2.2, "log10_of_the_rate_per_second": {"r²SCAN": 7.9, "HSE06": 8.6, "DD-PBE0": 8.8, "HISS": 9.9, "HSE06, relaxed": 8.8}, "range_in_decades": 2.0}}, "notes": ["Much of the cell rearranges on the way, so its barrier and prefactor may depend strongly on the cell's size."]}], "barriers_of_the_other_hops_that_were_found,_in_r²SCAN_at_the_lower_cutoff_eV": [0.77, 1.06, 1.29, 1.41, 2.4], "notes": ["r²SCAN's search also met a minimum 0.56 eV under the start, with the defect 3.7 Å away and 14 of the atoms moved by over 0.5 Å. That may be a gain of the film's own."]}, {"charge": "0", "start": {"it_is": "a peroxide ion", "bonds": ["O–O at 1.448 Å"], "its_anions": [{"atom": "O", "its_metals_(and_how_many_O_each_has)": "Ga at 1.91 Å (5 O), In at 2.38 Å (6 O)", "Bader_charge_e": -0.69}, {"atom": "O", "its_metals_(and_how_many_O_each_has)": "In at 2.12 Å (6 O), In at 2.13 Å (6 O)", "Bader_charge_e": -0.71}]}, "other_charges'_lowest_forms,_with_electrons_at_the_conduction_edge": {"−1": {"away_Å": 2.7, "over_this_start,_with_that_move_but_no_barrier_eV": {"r²SCAN": -0.46, "HSE06": -0.31, "DD-PBE0": -0.68, "HISS": -0.47, "HSE06, relaxed": -0.34}}, "−2": {"away_Å": 6.7, "over_this_start,_with_that_move_but_no_barrier_eV": {"r²SCAN": -1.21, "HSE06": -1.41, "DD-PBE0": -2.2, "HISS": -2.14, "HSE06, relaxed": -1.46}}}, "search": "36 relaxations at neighbouring places, 15 NEBs and 20 saddles, some of which may be the same", "hops": [{"hop": "the O–O bond passes to another pair of O", "saddles_on_the_way": 2, "film's_change": {"furthest_move": "O by 1.63 Å", "move_over_0.5_Å": "4 O", "bonds_broken": "1 In–O and 1 Ga–O", "bonds_made": "2 In–O and 1 Ga–O"}, "saddle": {"its_unstable_mode_moves_most": "O", "bonds": ["O–O at 1.889 Å", "O–O at 1.913 Å"], "its_anions": [{"atom": "O", "its_metals_(and_how_many_O_each_has)": "Ga at 1.87 Å (5 O), In at 2.37 Å (6 O), In at 2.51 Å (5 O)", "Bader_charge_e": -0.7}, {"atom": "O", "its_metals_(and_how_many_O_each_has)": "Ga at 1.90 Å (5 O), In at 2.17 Å (6 O)", "Bader_charge_e": -1.03}, {"atom": "O", "its_metals_(and_how_many_O_each_has)": "In at 2.09 Å (6 O), In at 2.10 Å (6 O), Ga at 2.29 Å (5 O)", "Bader_charge_e": -1.03}], "moving_O's_metals": "Ga at 1.87 Å (5 O), In at 2.37 Å (6 O), In at 2.51 Å (5 O)", "atoms_within_3.5_Å_of_the_moving_O_xyz": "O 0.00 0.00 0.00; Ga -1.39 0.13 -1.24; O 0.34 -1.86 -0.03; O -0.61 1.81 0.09; In 2.14 -0.83 0.59; In -1.62 -1.01 1.63; O -2.62 0.02 0.15; O -0.63 0.41 2.69; O 2.69 0.47 -0.97; O -1.01 -1.32 -2.44; Ga 0.34 -2.51 -1.81; In -1.29 2.22 2.03; O -2.08 1.36 -2.40; O 0.99 2.54 -2.19", "imaginary_wavenumber_cm⁻¹": 314}, "end": {"it_is": "a peroxide ion", "bonds": ["O–O at 1.491 Å"], "its_anions": [{"atom": "O", "its_metals_(and_how_many_O_each_has)": "Ga at 1.89 Å (4 O), In at 2.43 Å (6 O), In at 2.52 Å (6 O)", "Bader_charge_e": -0.72}, {"atom": "O", "its_metals_(and_how_many_O_each_has)": "Ga at 2.02 Å (5 O), In at 2.26 Å (6 O), In at 2.39 Å (5 O)", "Bader_charge_e": -0.72}]}, "end_over_the_start_eV": {"r²SCAN": 0.17, "HSE06": 0.19, "DD-PBE0": 0.18, "HISS": 0.12, "HSE06, relaxed": 0.2}, "barrier_eV": {"r²SCAN": 1.01, "HSE06": 1.41, "DD-PBE0": 1.46, "HSE06, relaxed": 1.42}, "barrier's_range_across_methods": {"eV": 0.67, "percent_of_their_mean": 48}, "zero-point_change_eV": -0.04, "rates": {"100 °C": {"prefactor_THz": 93.0, "log10_of_the_rate_per_second": {"r²SCAN": 0.3, "HSE06": -5.0, "DD-PBE0": -5.8, "HISS": -8.7, "HSE06, relaxed": -5.2}, "range_in_decades": 9.0}, "250 °C": {"prefactor_THz": 82.0, "log10_of_the_rate_per_second": {"r²SCAN": 4.2, "HSE06": 0.4, "DD-PBE0": -0.2, "HISS": -2.2, "HSE06, relaxed": 0.3}, "range_in_decades": 6.4}, "400 °C": {"prefactor_THz": 78.0, "log10_of_the_rate_per_second": {"r²SCAN": 6.3, "HSE06": 3.4, "DD-PBE0": 3.0, "HISS": 1.3, "HSE06, relaxed": 3.3}, "range_in_decades": 5.0}}}], "barriers_of_the_other_hops_that_were_found,_in_r²SCAN_at_the_lower_cutoff_eV": [1.02, 1.35, 1.61, 1.7, 1.77, 1.9], "notes": ["r²SCAN's search also met a minimum 0.31 eV under the start, with the defect 2.5 Å away and 3 of the atoms moved by over 0.5 Å.", "In r²SCAN, HSE06, DD-PBE0, HISS and relaxed HSE06, another charge's lowest form lies under the top of every hop that was found, so it may sooner change its charge in a film that has free electrons. Doing so in place may take more."]}], "note_on_the_runs": "A run of rough relaxations has up to four, with the time of all and the steps of the longest.", "run_times": ["rough r²SCAN relaxations of a search, in our DFT code, 15 runs (181 atoms): 442 to 1,881 s each on 4 vCPUs (AMD EPYC, Intel Xeon).", "rough r²SCAN bands, with their saddles and descents, in our DFT code, 60 runs (181 atoms): 240 to 7,488 s each on 4 vCPUs (AMD EPYC, AMD EPYC 9755, Intel Xeon).", "r²SCAN saddle search and single point, in our DFT code, 3 runs (181 atoms): 205 to 390 s each on 8 vCPUs (AMD EPYC, AMD EPYC 9755).", "single points in HSE06, DD-PBE0, HISS, with the search for lower states, in our DFT code, 5 runs (181 atoms): 41 to 49 s each on one H100.", "HSE06 saddle search and single point, in our DFT code, 3 runs (181 atoms): 36 to 70 s each on one H100.", "r²SCAN relaxation and single point, in our DFT code, 3 runs (181 atoms): 170 to 329 s each on 8 vCPUs (AMD EPYC, AMD EPYC 9755).", "single points in HSE06, DD-PBE0, HISS, with the search for lower states, in our DFT code (181 atoms): 2,217 s on 16 vCPUs (Intel Xeon).", "HSE06 relaxation and single point, in our DFT code (181 atoms): 513 s on 16 vCPUs (AMD EPYC).", "the whole cell's rough r²SCAN force constants, by finite differences, in our DFT code, 7 runs (181 atoms): 195 to 235 s each on one H100.", "HSE06 relaxation and single point, in our DFT code, 2 runs (181 atoms): 22 to 30 s each on one H100.", "single points in r²SCAN, HSE06, DD-PBE0, HISS, with the search for lower states, in our DFT code, 4 runs (181 atoms): 41 to 44 s each on one H100."]}